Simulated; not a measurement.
{"property": "how strain changes a point defect's energies", "host": "wurtzite ZnO", "formula": "ZnO", "defect": "Cu on a site of Zn paired with Li on a site of Zn", "symbol": "Cu_Zn–Li_Zn", "method": "Plane-wave PAW DFT, in a supercell of 300 sites with one k-point at Γ, Gaussian smearing of 0.01 eV and no symmetry, at 0 K and without vibrations, dispersion or spin–orbit coupling. Each charge starts from its own lowest site, structure and spin, which a search of many sites, rebonded shapes and random moves had found in r²SCAN and HSE06, without strain and with an older build. HSE06 relaxed the atoms to 0.005 eV/Å without strain, and to 0.01 at each strain of the series. DD-r²SCAN and r²SCAN each moved the atoms again, without strain. Each method has its own lattice and elastic constants, and its cutoff's middle is 510 eV in HSE06, 570 eV in DD-r²SCAN and 570 eV in r²SCAN. DD-r²SCAN is a dielectric-dependent global hybrid on r²SCAN, whose 23.1% of exact exchange is the inverse of r²SCAN's optical permittivity. Each relaxed cell was searched for lower electronic states, with an open shell's net spin held. A strained one starts from the unstrained structure and magnetic order, so another form may come lower under strain. Dipoles come from the stress less the perfect supercell's, averaged over the defect's own symmetry. Charged formation energies have Kumagai and Oba's correction, with r²SCAN's static permittivity and its slope in the strain. Their dipoles take the band edge's own slope, in place of the program's estimated offset.", "known_error": "Against measurements, and as a share of their mean size, HSE06 missed the volumes of 12 dopants in Si, Ge, GaAs and diamond by 20% on average, the pressure shifts of 16 levels in Si, Ge, GaAs and InP by 19%, and the traceless dipoles of 6 defects in Si and diamond by 26%, with every clear sign right. Most of those levels' shifts are largely the band's own. No other host was checked, and so no oxide or nitride.", "definitions": "Strain and stress are positive in tension. The conventional cell's a lies along x and its b in the plane of x and y, and tensors are listed as xx, yy, zz, yz, xz and xy. The elastic dipole is minus the formation energy's slope in the strain, with the atoms' chemical potentials fixed. The relaxation volume is that energy's slope in the pressure, where 1 Å³ is 6.24 meV/GPa. It's the crystal's change of volume at a fixed number of sites. An atom's listed neighbours are only its nearest, and may leave out bonds that are over about a tenth longer. A charged defect's values depend on where its electrons go, and have the Fermi level tied to the valence band's top unless they name the conduction band. Where a strain splits either edge, dipoles and slopes take its mean, while the series takes the highest valence state and the lowest conduction one. Under biaxial strain the crystal is a film on the named plane with a free face, and under uniaxial stress a bar along the named direction with free sides, both by linear elasticity. Slopes are for the printed orientation under each equivalent plane or direction. The series takes at each sign the one that lowers the energy most, as if the defect could turn. Each charge is oriented and turned by itself, so the difference of two charges' printed slopes needn't be a level's. The values hold only for the printed form and its copies under the host's symmetry. Any form on an unlike site or along an unlike bond (basal instead of along c, or the reverse) wasn't strained, though it can lie close in energy and have slopes of the other sign.", "notes": [], "host_crystal": {"space_group": "P6_3mc", "a_b_c_Å": {"HSE06": [3.249, 3.249, 5.221], "DD-r²SCAN": [3.226, 3.226, 5.176], "r²SCAN": [3.236, 3.236, 5.211]}, "volume_per_atom_Å3": {"HSE06": 11.94, "DD-r²SCAN": 11.66, "r²SCAN": 11.81}, "bulk_modulus_GPa": {"HSE06": 145, "DD-r²SCAN": 158, "r²SCAN": 150}, "elastic_constants_in_HSE06_GPa": {"C11": 213, "C12": 121, "C13": 105, "C33": 219, "C44": 43, "C66": 46}, "band_gap_eV": {"HSE06": 2.52, "DD-r²SCAN": 3.41, "r²SCAN": 1.26}, "gap_under_pressure_meV_per_GPa": {"HSE06": 16.1, "DD-r²SCAN": 15.4, "r²SCAN": 10.3}, "dipole_to_add_per_unit_charge_for_the_conduction_band_in_HSE06_eV": [1.6, 1.6, 3.6, 0.0, 0.0, 0.0]}, "states": [{"charge": 0, "net_spin_μB": 2, "structure_in_HSE06": {"point_group_within_0.04_Å": "m", "in_words": "One Li has 3 O at 1.95 to 1.96 Å and 1 O at 2.21 Å, and lies on a site of Zn, which in the perfect crystal has 4 neighbours at a mean 1.98 Å. One Cu has 4 O at 1.85 to 1.93 Å, and lies on a site of Zn, which in the perfect crystal has 4 neighbours at a mean 1.98 Å. The largest moments, in μB, are 1.02 on Cu, 0.31 on O, 0.22 on O and 0.22 on O.", "nearest_atoms_Å": ["Li 0.00 0.95 1.30", "Cu 0.00 -0.95 -1.30", "O 0.00 -1.12 0.54", "O -1.52 -1.91 -1.90", "O 1.52 -1.91 -1.90", "O 0.00 0.85 -1.99", "O -1.62 1.80 0.65", "O 1.62 1.80 0.65", "O 0.00 0.85 3.26"]}, "Bader_charges_and_volumes_in_HSE06": "Li +0.89 e and 3.2 Å³; Cu +1.39 e and 9.8 Å³; the perfect host's O -1.31 e and 13.4 Å³; the perfect host's Zn +1.31 e and 10.4 Å³", "elastic_dipole_eV": {"HSE06": [-3.9, -1.8, -3.4, -0.9, 0.0, 0.0], "DD-r²SCAN": [-4.2, -2.1, -3.9, -0.9, 0.0, 0.0], "r²SCAN": [-4.8, -4.0, -3.5, -1.2, 0.0, 0.0]}, "relaxation_volume_Å3": {"HSE06": -3.3, "DD-r²SCAN": -3.5, "r²SCAN": -4.3}, "slopes_of_the_formation_energy": {"meV_per_%_of_biaxial_strain": {"(0 0 1)": {"HSE06": 24, "DD-r²SCAN": 22, "r²SCAN": 52}}, "meV_per_%_of_strain_under_uniaxial_stress": {"[1 0 0]": {"HSE06": 22, "DD-r²SCAN": 21, "r²SCAN": 20}, "[1 1 0], [0 1 0]": {"HSE06": -1, "DD-r²SCAN": -2, "r²SCAN": 11}}}}, {"charge": -1, "net_spin_μB": 1, "structure_in_HSE06": {"point_group_within_0.04_Å": "m", "in_words": "One Li has 4 O at 1.98 to 2.04 Å, and lies on a site of Zn, which in the perfect crystal has 4 neighbours at a mean 1.98 Å. One Cu has 4 O at 1.86 to 2.02 Å, and lies on a site of Zn, which in the perfect crystal has 4 neighbours at a mean 1.98 Å. The largest moments, in μB, are 0.79 on Cu and 0.11 on O.", "nearest_atoms_Å": ["Li 0.00 0.93 1.27", "Cu 0.00 -0.93 -1.27", "O 0.00 -1.01 0.60", "O -1.63 1.86 0.65", "O 1.63 1.86 0.65", "O 0.00 0.91 3.26", "O 0.00 0.95 -2.00", "O -1.64 -1.89 -1.94", "O 1.65 -1.89 -1.94"]}, "Bader_charges_and_volumes_in_HSE06": "Li +0.89 e and 3.1 Å³; Cu +1.22 e and 10.8 Å³", "elastic_dipole_eV": {"HSE06": [-2.8, -3.1, -3.5, -0.4, 0.0, 0.0], "DD-r²SCAN": [-3.2, -3.3, -3.9, -0.3, 0.0, 0.0], "r²SCAN": [-4.0, -5.3, -3.5, -1.5, 0.0, 0.0]}, "relaxation_volume_Å3": {"HSE06": -3.5, "DD-r²SCAN": -3.5, "r²SCAN": -4.6}, "relaxation_volume_with_the_Fermi_level_at_the_conduction_band_Å3": {"HSE06": -6.0, "DD-r²SCAN": -6.0, "r²SCAN": -6.2}, "slopes_of_the_formation_energy": {"meV_per_%_of_biaxial_strain": {"(0 0 1)": {"HSE06": 25, "DD-r²SCAN": 25, "r²SCAN": 57}}, "meV_per_%_of_strain_under_uniaxial_stress": {"[1 0 0]": {"HSE06": 5, "DD-r²SCAN": 6, "r²SCAN": 5}, "[1 1 0], [0 1 0]": {"HSE06": 8, "DD-r²SCAN": 7, "r²SCAN": 20}}}}], "levels": [{"transition": "(0/-1)", "above_the_valence_band_eV": {"HSE06": 0.7, "DD-r²SCAN": 1.09, "r²SCAN": 0.46}, "growth_of_its_distance_from_the_valence_band_meV_per_GPa": {"HSE06": -1, "DD-r²SCAN": 0, "r²SCAN": -1}, "growth_of_its_distance_from_the_conduction_band_meV_per_GPa": {"HSE06": 17, "DD-r²SCAN": 16, "r²SCAN": 12}}], "agreement_of_the_methods": "Each of the defect's volumes and slopes has 3 methods. Of the 9 that aren't close to zero, they differ on the sign of 1 (the uniaxial slope for the charge 0 on [1 1 0]), and their range is a median 31% of the largest size.", "series_in_HSE06": {"hydrostatic_pressure": {"volume_change_%": [-1.5, 0.0, 1.5], "pressure_GPa": [2.25, 0.0, -2.1], "band_gap_eV": [2.559, 2.524, 2.489], "charge_0": {"change_in_formation_energy_meV": [-51, 0, 40], "mean_distance_from_Li_to_its_3_nearest_O_Å": [1.934, 1.951, 1.966], "mean_distance_from_Cu_to_its_4_nearest_O_Å": [1.886, 1.894, 1.901]}, "charge_-1": {"change_in_formation_energy_meV": [-53, 0, 42], "mean_distance_from_Li_to_its_4_nearest_O_Å": [1.977, 2.0, 2.023], "mean_distance_from_Cu_to_its_4_nearest_O_Å": [1.971, 1.981, 1.991]}, "(0/-1)_above_the_valence_band_eV": [0.696, 0.698, 0.7]}, "biaxial_strain_on_(0 0 1)": {"strain_%": [-2.0, -1.0, 0.0, 1.0, 2.0], "stress_GPa": [-4.88, -2.39, 0.0, 2.27, 4.43], "volume_change_per_unit_strain": 1.04, "band_gap_eV": [2.508, 2.519, 2.524, 2.523, 2.516], "rise_of_the_valence_top_beyond_its_mean_slope_meV": [2, 1, 0, 1, 3], "charge_0": {"change_in_formation_energy_meV": [-98, -37, 0, 14, 14], "mean_distance_from_Li_to_its_3_nearest_O_Å": [1.932, 1.94, 1.951, 1.963, 1.976], "mean_distance_from_Cu_to_its_4_nearest_O_Å": [1.882, 1.887, 1.894, 1.901, 1.908]}, "charge_-1": {"change_in_formation_energy_meV": [-105, -40, 0, 19, 27], "mean_distance_from_Li_to_its_4_nearest_O_Å": [1.972, 1.989, 2.0, 2.016, 2.034], "mean_distance_from_Cu_to_its_4_nearest_O_Å": [1.967, 1.973, 1.981, 1.989, 1.998]}, "(0/-1)_above_the_valence_band_eV": [0.69, 0.695, 0.698, 0.703, 0.711]}, "uniaxial_stress_along_[1 0 0]_unless_another_is_named": {"strain_%": [-1.0, 0.0, 1.0], "stress_GPa": [-1.33, 0.0, 1.3], "volume_change_per_unit_strain": 0.29, "band_gap_eV": [2.506, 2.524, 2.507], "rise_of_the_valence_top_beyond_its_mean_slope_meV": [17, 0, 16], "charge_0": {"direction": ["[1 0 0]", null, "[1 1 0]"], "change_in_formation_energy_meV": [-22, 0, -8], "mean_distance_from_Li_to_its_3_nearest_O_Å": [1.945, 1.951, 1.954], "mean_distance_from_Cu_to_its_4_nearest_O_Å": [1.892, 1.894, 1.896]}, "charge_-1": {"direction": ["[1 1 0]", null, "[1 0 0]"], "change_in_formation_energy_meV": [-27, 0, -13], "mean_distance_from_Li_to_its_4_nearest_O_Å": [1.997, 2.0, 2.006], "mean_distance_from_Cu_to_its_4_nearest_O_Å": [1.979, 1.981, 1.983]}, "(0/-1)_above_the_valence_band_eV": [0.693, 0.698, 0.693]}}, "run_times": ["HSE06 relaxation and search for lower states of the perfect supercell, in the DFT code (300 atoms): 42 s on one H200.", "HSE06 relaxation and search for lower states, in the DFT code, 2 runs (300 atoms): 93 to 102 s each on one H100.", "HSE06 relaxations and searches for lower states under strain of the perfect supercell, in the DFT code, 4 runs (300 atoms): 83 to 149 s each on one H200.", "HSE06 relaxations and searches for lower states under strain, in the DFT code, 2 runs (300 atoms): 606 to 669 s each on one H100.", "DD-r²SCAN relaxation and search for lower states of the perfect supercell, in the DFT code (300 atoms): 66 s on one H200.", "DD-r²SCAN relaxation and search for lower states, in the DFT code, 2 runs (300 atoms): 114 to 136 s each on one H100.", "r²SCAN relaxation and search for lower states of the perfect supercell, in the DFT code (300 atoms): 86 s on 32 vCPUs (AMD EPYC).", "r²SCAN relaxation and search for lower states, in the DFT code, 2 runs (300 atoms): 755 to 1,009 s each on 32 vCPUs (AMD EPYC, Intel Xeon)."]}